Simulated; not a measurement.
{"material": "P-3m1 AgScSe₂(10-14) on Pnma Cd₂GeAs₄(001)", "family": "junctions of semiconductors and insulators", "design": {"substrate": "Cd2GeAs4", "film": "AgScSe2", "fit": 1}, "method": "One abrupt interface between two stoichiometric slabs in vacuum, at 0 K, with the film strained to the substrate. Indices are on the axes of each space group's standard setting. Each crystal was relaxed beforehand in r²SCAN+rVV10 in VASP. The learned potential PET-MAD ranked its faces and endings, and with D3 chose the arrangement, and but for magnetic metals and some other magnets set the film's thinning and inner displacements and each slab's far face, which DFT holds as they are. r²SCAN+rVV10 in our DFT code (PAW, 480 eV, dipole correction) relaxed up to 6 Å on each side of the interface, and the same atoms of each slab alone, for up to three pairs of endings. The values are those of the pair with the highest work of separation less the cost of its two cuts, which is the potential's less what the bare slabs gain in DFT. Band edges are those of the unstrained bulk crystals in HSE06, plus any spin–orbit shift, lined up by the atoms' potentials in each slab's middle, and followed to the interface along any field there. The spin–orbit shifts of Cd₂GeAs₄ and AgScSe₂ are from r²SCAN in VASP.", "check_against_measurements": {"summary": "The valence offsets were compared with published measurements on 103 pairs, whatever face was measured, and the conduction offsets on 40, many of them derived from measured gaps. They were 0.91 and 0.93 eV off (root mean square). Half of the valence offsets were within 0.38 eV, but 19 missed by over 1 eV, and the worst by 3.9 eV. Sorted afterwards, those with a face that is said to be made neutral by a partly filled plane, or with a warning of a field, did no better than predicting no change, and those with a gap of over 6 eV were about 1.2 eV off. The work and the dipole are unchecked. About a fifth of the library was added after this comparison: most of its magnets, ordered alloys and semimetals, every crystal of over 24 atoms, and those with Pr, Nd or a noble gas.", "properties": {"valence offset": {"bar": "missed, with a mean error in a change of 0.92 eV, against a bar of 0.35 and 1.76 for predicting no change", "least_change_taken_as_resolved": "0.95 eV"}, "conduction offset": {"bar": "missed, with a mean error in a change of 0.70 eV, against a bar of 0.35 and 1.42 for predicting no change", "least_change_taken_as_resolved": "0.95 eV"}}}, "warnings": ["Only those faces of Cd₂GeAs₄ that have small cells were tried, so it may have one of lower energy.", "Nothing tests how far the two crystals would react in time, or whether this interface could be grown. Other faces, endings or oxygen contents can give very different values."], "caution": "Some of these results are doubtful; see the notes after them.", "substrate": {"formula": "Cd2GeAs4", "space_group": "Pnma", "lattice_lengths_A": [7.23, 7.416, 12.73], "face": "(001)", "cells_in_the_ending": 1, "outer_planes_before_relaxing": "As₂, Cd₂ at 0.6 Å, GeAs at 1.2 Å, As at 1.7 Å", "on_the_relaxed_bare_face": "each element's outermost atom lies at a depth of 0.0 Å for As, 1.2 Å for Cd and 1.3 Å for Ge", "hse06_gap_eV": 0.73, "r2scan_rvv10_gap_without_spin_orbit_coupling_eV": 0.57, "spin_orbit_coupling_included": true, "bare_ionisation_energy_eV": 4.81, "bare_electron_affinity_eV": 4.08}, "film": {"formula": "AgScSe2", "space_group": "P-3m1", "lattice_lengths_A": [3.885, 3.885, 6.591], "face": "(10-14)", "cells_in_the_ending": 1, "outer_planes_before_relaxing": "Se, AgSc at 0.9 Å, Se₂ at 1.6 Å, AgSc at 2.4 Å (the cut goes through a plane of Se₂, and leaves it partly filled, with Se)", "on_the_relaxed_bare_face": "each element's outermost atom lies at a depth of 0.0 Å for Se, 1.0 Å for Sc and 1.2 Å for Ag", "note": "The lattice lengths are the unstrained crystal's, and the bare levels the strained film's.", "hse06_gap_eV": 1.35, "r2scan_rvv10_gap_without_spin_orbit_coupling_eV": 0.91, "spin_orbit_coupling_included": true, "bare_ionisation_energy_eV": 5.15, "bare_electron_affinity_eV": 3.8}, "fit": "2 cells of AgScSe₂(10-14) on 2 of Cd₂GeAs₄(001), with [1-210] along [010], in 107.2 Å² and 232 atoms; the film is strained by −3.5% and −4.5% in the plane and +4.6% along its normal", "values": {"valence_offset_eV": -0.06, "conduction_offset_eV": 0.56, "work_of_separation_J_per_m2": 0.7, "shortest_distance_across_A": 2.61, "interface_dipole_eV": 0.29, "alignment": "between types I and II, as the two valence edges are nearly level"}, "standard_errors": {}, "definitions": {"valence_offset_eV": "The film's valence edge less the substrate's.", "conduction_offset_eV": "The film's conduction edge less the substrate's.", "work_of_separation_J_per_m2": "The energy to part the interface into two relaxed slabs, with the film still strained.", "shortest_distance_across_A": "The shortest distance between an atom of the substrate and one of the film.", "interface_dipole_eV": "How far joining raises the film's levels against the substrate's, from where a common vacuum level puts them."}, "search": ["the learned potential PET-MAD, with D3's dispersion, relaxed 32 placings, and has a work of separation of 0.88 J/m² for this one", "Cd₂GeAs₄ ends, before relaxing and in one cell of its face, in As₂, Cd₂ at 0.6 Å, GeAs at 1.2 Å, As at 1.7 Å", "AgScSe₂ ends, before relaxing and in one cell of its face, in Se, AgSc at 0.9 Å, Se₂ at 1.6 Å, AgSc at 2.4 Å (the cut goes through a plane of Se₂, and leaves it partly filled, with Se)"], "other_endings": [], "bonding": "shortest distance across 2.61 Å (Ag–As, the film's atom first); contacts within 1.17 times their covalent radii and 0.7 Å of both atoms' shortest: Ag–As 1.9 per nm² at 2.61–2.68 Å, Se–Cd 1.9 per nm² at 2.69–2.78 Å, Ag–Cd 3.7 per nm² at 2.83–3.11 Å, Sc–As 1.9 per nm² at 2.85–2.86 Å", "structure": {"cell_A": [[0.0, 7.416, 0.0], [-14.461, 0.0, 0.0], [0.0, 0.0, 61.44]], "symbols": "As As Cd Cd Ge As As As As Ge Cd Cd As As As As Cd Cd Ge As As As As Ge Cd Cd As As As As Cd Cd Ge As As As As Ge Cd Cd As As As As Cd Cd Ge As As As As Ge Cd Cd As As As As Cd Cd Ge As As As As Ge Cd Cd As As As As Cd Cd Ge As As As As Ge Cd Cd As As As As Cd Cd Ge As As As As Ge Cd Cd As As As As Cd Cd Ge As As As As Ge Cd Cd As As Se Ag Sc Se Se Ag Sc Se Se Ag Sc Se Se Ag Sc Se Se Ag Sc Se Se Ag Sc Se Se Ag Sc Se Se Ag Sc Se Se Ag Sc Se Se Ag Sc Se Se Ag Sc Se Se Ag Sc Se Se Ag Sc Se Se Ag Sc Se Se Ag Sc Se Se Ag Sc Se Se Ag Sc Se Se Ag Sc Se Se Ag Sc Se Se Ag Sc Se Se Ag Sc Se Se Ag Sc Se Se Ag Sc Se Se Ag Sc Se Se Ag Sc Se Se Ag Sc Se Se Ag Sc Se Se Ag Sc Se Se Ag Sc Se Se Ag Sc Se", "substrate_atoms": 112, "positions_from_the_learned_potential_A": [[-6.95, 3.78, 6.59], [-6.96, 7.35, 6.59], [-4.6, 0.0, 7.73], [-4.6, 3.7, 7.74], [-0.47, 1.86, 7.9], [-0.75, 5.56, 7.94], [-2.85, 1.85, 8.47], [-4.31, 5.56, 9.64], [-6.42, 1.85, 10.02], [-6.69, 5.56, 10.05], [-2.92, 0.21, 10.67], [-2.92, 3.51, 10.67], [-0.33, 3.62, 11.24], [-0.33, 0.08, 11.25], [-3.94, 3.61, 13.12], [-3.94, 0.1, 13.12], [-6.56, 0.19, 13.7], [-6.56, 3.52, 13.7], [-3.04, 5.56, 14.3], [-2.79, 1.85, 14.37], [-0.68, 5.56, 14.84], [-6.56, 1.85, 15.87], [-4.44, 5.56, 16.33], [-4.19, 1.85, 16.4], [-0.67, 7.23, 17.01], [-0.67, 3.9, 17.01], [-3.29, 3.81, 17.58], [-3.29, 7.32, 17.58], [-6.91, 3.81, 19.49], [-6.91, 7.32, 19.49], [-4.28, 7.23, 20.06], [-4.28, 3.9, 20.06], [-0.58, 1.85, 20.67], [-0.83, 5.56, 20.74], [-2.94, 1.85, 21.2], [-4.29, 5.56, 22.23], [-6.4, 1.85, 22.7], [-6.65, 5.56, 22.77], [-2.95, 0.19, 23.37], [-2.95, 3.52, 23.37], [-0.33, 3.61, 23.95], [-0.33, 0.1, 23.95], [-3.99, 3.82, 25.78], [-3.94, 0.21, 25.78], [-6.56, 0.06, 26.41], [-6.59, 3.61, 26.42], [-2.97, 5.72, 26.96], [-2.82, 2.04, 26.95], [-0.66, 5.58, 27.61], [-6.56, 1.81, 28.39], [-4.37, 5.82, 28.94], [-4.16, 2.05, 28.99], [-0.58, 7.18, 29.99], [-0.61, 4.02, 29.99], [-3.37, 4.01, 30.23], [-3.28, 0.19, 30.25], [-14.18, 3.78, 6.59], [-14.19, 7.35, 6.59], [-11.83, 0.0, 7.73], [-11.83, 3.7, 7.74], [-7.7, 1.86, 7.9], [-7.98, 5.56, 7.94], [-10.08, 1.85, 8.47], [-11.54, 5.56, 9.64], [-13.65, 1.85, 10.02], [-13.92, 5.56, 10.05], [-10.15, 0.21, 10.67], [-10.15, 3.51, 10.67], [-7.56, 3.62, 11.24], [-7.56, 0.08, 11.25], [-11.17, 3.61, 13.12], [-11.17, 0.1, 13.12], [-13.79, 0.19, 13.7], [-13.79, 3.52, 13.7], [-10.27, 5.56, 14.3], [-10.02, 1.85, 14.37], [-7.91, 5.56, 14.84], [-13.79, 1.85, 15.87], [-11.67, 5.56, 16.33], [-11.42, 1.85, 16.4], [-7.9, 7.23, 17.01], [-7.9, 3.9, 17.01], [-10.52, 3.81, 17.58], [-10.52, 7.32, 17.58], [-14.14, 3.81, 19.49], [-14.14, 7.32, 19.49], [-11.51, 7.23, 20.06], [-11.51, 3.9, 20.06], [-7.81, 1.85, 20.67], [-8.06, 5.56, 20.74], [-10.17, 1.85, 21.2], [-11.52, 5.56, 22.23], [-13.63, 1.85, 22.7], [-13.88, 5.56, 22.77], [-10.18, 0.19, 23.37], [-10.18, 3.52, 23.37], [-7.56, 3.61, 23.95], [-7.56, 0.1, 23.95], [-11.24, 3.54, 25.8], [-11.24, 0.03, 25.81], [-13.86, 0.18, 26.48], [-13.87, 3.53, 26.48], [-10.3, 5.49, 26.95], [-10.1, 1.79, 27.05], [-8.0, 5.51, 27.65], [-13.91, 1.87, 28.69], [-11.74, 5.46, 28.9], [-11.53, 1.78, 29.05], [-8.12, 7.31, 29.71], [-8.17, 3.64, 29.75], [-10.82, 3.7, 30.35], [-10.8, 7.24, 30.31], [-1.02, 6.48, 54.85], [-9.73, 4.63, 53.67], [-2.54, 4.63, 53.81], [-12.33, 0.92, 53.42], [-4.4, 6.48, 53.27], [-6.78, 6.47, 52.4], [-14.06, 6.48, 52.65], [-9.31, 6.48, 51.81], [-1.22, 4.63, 51.53], [-3.94, 4.63, 51.07], [-11.17, 4.62, 50.95], [-6.49, 0.91, 50.19], [-12.77, 6.48, 50.08], [-0.96, 6.48, 49.39], [-8.14, 6.48, 49.31], [-3.55, 6.49, 48.73], [-9.83, 4.62, 48.49], [-12.47, 4.63, 47.84], [-5.24, 4.63, 47.84], [-0.64, 0.92, 47.19], [-6.92, 6.47, 46.94], [-9.55, 6.48, 46.29], [-2.32, 6.48, 46.29], [-12.18, 6.49, 45.64], [-4.0, 4.62, 45.4], [-6.64, 4.63, 44.75], [-13.87, 4.63, 44.74], [-9.27, 0.92, 44.09], [-1.09, 6.47, 43.85], [-3.72, 6.48, 43.2], [-10.95, 6.48, 43.2], [-6.35, 6.49, 42.54], [-12.63, 4.62, 42.3], [-0.81, 4.63, 41.65], [-8.03, 4.63, 41.65], [-3.44, 0.92, 41.0], [-9.72, 6.47, 40.75], [-12.35, 6.48, 40.1], [-5.12, 6.48, 40.1], [-0.52, 6.49, 39.45], [-6.8, 4.62, 39.21], [-9.44, 4.63, 38.56], [-2.2, 4.63, 38.56], [-12.07, 0.92, 37.9], [-3.88, 6.47, 37.66], [-6.51, 6.44, 37.01], [-13.74, 6.5, 36.99], [-9.15, 6.48, 36.41], [-0.94, 4.64, 36.16], [-3.5, 4.45, 35.42], [-10.83, 4.65, 35.42], [-6.12, 0.86, 34.9], [-12.56, 6.49, 34.57], [-0.72, 5.53, 32.41], [-7.89, 6.47, 33.99], [-3.03, 6.24, 33.38], [-9.51, 4.63, 33.16], [-12.94, 3.87, 32.01], [-4.81, 4.43, 32.59], [-6.53, 6.31, 31.63], [-1.02, 2.77, 54.85], [-9.73, 0.92, 53.67], [-2.54, 0.92, 53.81], [-12.33, 4.62, 53.42], [-4.4, 2.77, 53.27], [-6.78, 2.77, 52.4], [-14.06, 2.77, 52.65], [-9.31, 2.77, 51.81], [-1.22, 0.92, 51.53], [-3.94, 0.92, 51.07], [-11.17, 0.92, 50.95], [-6.49, 4.62, 50.19], [-12.77, 2.77, 50.08], [-0.96, 2.77, 49.39], [-8.14, 2.77, 49.31], [-3.55, 2.78, 48.73], [-9.83, 0.91, 48.49], [-12.47, 0.92, 47.84], [-5.24, 0.92, 47.84], [-0.64, 4.63, 47.19], [-6.92, 2.77, 46.94], [-9.55, 2.77, 46.29], [-2.32, 2.77, 46.29], [-12.18, 2.78, 45.64], [-4.0, 0.91, 45.4], [-6.64, 0.92, 44.75], [-13.87, 0.92, 44.74], [-9.27, 4.63, 44.09], [-1.09, 2.77, 43.85], [-3.72, 2.77, 43.2], [-10.95, 2.77, 43.2], [-6.35, 2.78, 42.54], [-12.63, 0.91, 42.3], [-0.81, 0.92, 41.65], [-8.03, 0.92, 41.65], [-3.44, 4.63, 41.0], [-9.72, 2.77, 40.75], [-12.35, 2.77, 40.1], [-5.12, 2.77, 40.1], [-0.52, 2.78, 39.45], [-6.8, 0.91, 39.21], [-9.44, 0.92, 38.56], [-2.2, 0.92, 38.56], [-12.07, 4.63, 37.9], [-3.88, 2.77, 37.66], [-6.53, 2.71, 37.01], [-13.75, 2.78, 37.0], [-9.18, 2.76, 36.41], [-0.94, 0.93, 36.17], [-3.46, 0.78, 35.37], [-10.82, 0.9, 35.39], [-6.15, 4.58, 34.92], [-12.52, 2.77, 34.5], [-0.57, 2.91, 33.8], [-7.89, 2.75, 34.02], [-3.02, 2.53, 33.2], [-9.52, 0.92, 33.12], [-12.77, 6.75, 31.94], [-4.8, 0.68, 32.55], [-6.52, 2.63, 31.72]], "relaxed_positions_A": [[-6.95, 3.78, 6.59], [-6.96, 7.35, 6.59], [-4.6, 0.0, 7.73], [-4.6, 3.7, 7.74], [-0.47, 1.86, 7.9], [-0.75, 5.56, 7.94], [-2.85, 1.85, 8.47], [-4.31, 5.56, 9.64], [-6.42, 1.85, 10.02], [-6.69, 5.56, 10.05], [-2.92, 0.21, 10.67], [-2.92, 3.51, 10.67], [-0.33, 3.62, 11.24], [-0.33, 0.08, 11.25], [-3.94, 3.61, 13.12], [-3.94, 0.1, 13.12], [-6.56, 0.19, 13.7], [-6.56, 3.52, 13.7], [-3.04, 5.56, 14.3], [-2.79, 1.85, 14.37], [-0.68, 5.56, 14.84], [-6.56, 1.85, 15.87], [-4.44, 5.56, 16.33], [-4.19, 1.85, 16.4], [-0.67, 7.23, 17.01], [-0.67, 3.9, 17.01], [-3.29, 3.81, 17.58], [-3.29, 7.32, 17.58], [-6.91, 3.81, 19.49], [-6.91, 7.32, 19.49], [-4.28, 7.23, 20.06], [-4.28, 3.9, 20.06], [-0.58, 1.85, 20.67], [-0.83, 5.56, 20.74], [-2.94, 1.85, 21.2], [-4.29, 5.56, 22.23], [-6.4, 1.85, 22.7], [-6.65, 5.56, 22.77], [-2.95, 0.19, 23.37], [-2.95, 3.52, 23.37], [-0.33, 3.61, 23.95], [-0.33, 0.1, 23.95], [-3.98, 3.77, 25.8], [-3.94, 0.19, 25.8], [-6.57, 0.08, 26.43], [-6.59, 3.56, 26.43], [-2.97, 5.69, 26.97], [-2.79, 2.0, 26.97], [-0.64, 5.56, 27.55], [-6.58, 1.81, 28.46], [-4.38, 5.78, 28.98], [-4.18, 2.02, 29.01], [-0.57, 7.07, 29.91], [-0.56, 4.02, 29.93], [-3.33, 3.97, 30.25], [-3.26, 0.13, 30.27], [-14.18, 3.78, 6.59], [-14.19, 7.35, 6.59], [-11.83, 0.0, 7.73], [-11.83, 3.7, 7.74], [-7.7, 1.86, 7.9], [-7.98, 5.56, 7.94], [-10.08, 1.85, 8.47], [-11.54, 5.56, 9.64], [-13.65, 1.85, 10.02], [-13.92, 5.56, 10.05], [-10.15, 0.21, 10.67], [-10.15, 3.51, 10.67], [-7.56, 3.62, 11.24], [-7.56, 0.08, 11.25], [-11.17, 3.61, 13.12], [-11.17, 0.1, 13.12], [-13.79, 0.19, 13.7], [-13.79, 3.52, 13.7], [-10.27, 5.56, 14.3], [-10.02, 1.85, 14.37], [-7.91, 5.56, 14.84], [-13.79, 1.85, 15.87], [-11.67, 5.56, 16.33], [-11.42, 1.85, 16.4], [-7.9, 7.23, 17.01], [-7.9, 3.9, 17.01], [-10.52, 3.81, 17.58], [-10.52, 7.32, 17.58], [-14.14, 3.81, 19.49], [-14.14, 7.32, 19.49], [-11.51, 7.23, 20.06], [-11.51, 3.9, 20.06], [-7.81, 1.85, 20.67], [-8.06, 5.56, 20.74], [-10.17, 1.85, 21.2], [-11.52, 5.56, 22.23], [-13.63, 1.85, 22.7], [-13.88, 5.56, 22.77], [-10.18, 0.19, 23.37], [-10.18, 3.52, 23.37], [-7.56, 3.61, 23.95], [-7.56, 0.1, 23.95], [-11.23, 3.51, 25.82], [-11.22, 0.04, 25.83], [-13.84, 0.21, 26.47], [-13.87, 3.45, 26.48], [-10.3, 5.48, 26.97], [-10.09, 1.78, 27.09], [-7.98, 5.51, 27.65], [-13.89, 1.83, 28.76], [-11.74, 5.46, 28.93], [-11.5, 1.77, 29.12], [-8.12, 7.28, 29.75], [-8.15, 3.7, 29.78], [-10.8, 3.72, 30.4], [-10.79, 7.21, 30.37], [-1.03, 6.51, 54.9], [-9.74, 4.65, 53.72], [-2.55, 4.66, 53.85], [-12.34, 0.94, 53.47], [-4.41, 6.5, 53.32], [-6.79, 6.5, 52.44], [-14.07, 6.51, 52.7], [-9.32, 6.5, 51.86], [-1.23, 4.65, 51.57], [-3.95, 4.66, 51.12], [-11.18, 4.65, 51.0], [-6.5, 0.94, 50.24], [-12.78, 6.51, 50.13], [-0.97, 6.5, 49.43], [-8.15, 6.5, 49.35], [-3.56, 6.51, 48.78], [-9.84, 4.65, 48.54], [-12.48, 4.65, 47.89], [-5.25, 4.65, 47.89], [-0.65, 0.95, 47.23], [-6.93, 6.5, 46.99], [-9.56, 6.51, 46.34], [-2.33, 6.51, 46.34], [-12.19, 6.51, 45.69], [-4.01, 4.65, 45.44], [-6.65, 4.65, 44.79], [-13.88, 4.65, 44.79], [-9.28, 0.95, 44.14], [-1.1, 6.5, 43.9], [-3.73, 6.51, 43.25], [-10.96, 6.51, 43.25], [-6.36, 6.51, 42.59], [-12.64, 4.65, 42.35], [-0.82, 4.65, 41.7], [-8.04, 4.65, 41.7], [-3.44, 0.95, 41.04], [-9.72, 6.5, 40.8], [-12.36, 6.51, 40.15], [-5.13, 6.51, 40.15], [-0.53, 6.51, 39.5], [-6.81, 4.65, 39.26], [-9.44, 4.65, 38.6], [-2.21, 4.65, 38.6], [-12.07, 0.95, 37.95], [-3.89, 6.5, 37.71], [-6.53, 6.47, 37.09], [-13.76, 6.51, 37.05], [-9.15, 6.5, 36.47], [-0.96, 4.66, 36.18], [-3.49, 4.58, 35.49], [-10.83, 4.67, 35.47], [-6.08, 0.87, 34.98], [-12.56, 6.5, 34.63], [-0.77, 5.45, 32.36], [-7.86, 6.47, 34.06], [-3.03, 6.29, 33.39], [-9.47, 4.63, 33.23], [-12.9, 3.87, 32.05], [-4.81, 4.45, 32.64], [-6.52, 6.34, 31.7], [-1.03, 2.8, 54.9], [-9.74, 0.94, 53.72], [-2.55, 0.95, 53.85], [-12.34, 4.65, 53.47], [-4.41, 2.8, 53.32], [-6.79, 2.79, 52.44], [-14.07, 2.8, 52.7], [-9.32, 2.8, 51.86], [-1.23, 0.94, 51.57], [-3.95, 0.95, 51.12], [-11.18, 0.94, 51.0], [-6.5, 4.65, 50.24], [-12.78, 2.8, 50.13], [-0.97, 2.8, 49.43], [-8.15, 2.79, 49.35], [-3.56, 2.8, 48.78], [-9.84, 0.94, 48.54], [-12.48, 0.95, 47.89], [-5.25, 0.94, 47.89], [-0.65, 4.66, 47.23], [-6.93, 2.79, 46.99], [-9.56, 2.8, 46.34], [-2.33, 2.8, 46.34], [-12.19, 2.8, 45.69], [-4.01, 0.94, 45.44], [-6.65, 0.95, 44.79], [-13.88, 0.94, 44.79], [-9.28, 4.66, 44.14], [-1.1, 2.79, 43.9], [-3.73, 2.8, 43.25], [-10.96, 2.8, 43.25], [-6.36, 2.8, 42.59], [-12.64, 0.94, 42.35], [-0.82, 0.95, 41.7], [-8.04, 0.94, 41.7], [-3.44, 4.66, 41.04], [-9.72, 2.79, 40.8], [-12.36, 2.8, 40.15], [-5.13, 2.8, 40.15], [-0.53, 2.8, 39.5], [-6.81, 0.94, 39.26], [-9.44, 0.95, 38.6], [-2.21, 0.94, 38.6], [-12.07, 4.66, 37.95], [-3.89, 2.79, 37.71], [-6.55, 2.74, 37.09], [-13.76, 2.8, 37.06], [-9.18, 2.78, 36.47], [-0.95, 0.94, 36.19], [-3.46, 0.88, 35.46], [-10.81, 0.91, 35.45], [-6.1, 4.59, 35.0], [-12.51, 2.79, 34.56], [-0.54, 2.91, 33.83], [-7.86, 2.76, 34.09], [-3.01, 2.58, 33.28], [-9.48, 0.93, 33.18], [-12.75, 6.7, 32.0], [-4.81, 0.73, 32.61], [-6.51, 2.65, 31.77]], "largest_force_eV_per_A": 0.029}, "notes_on_the_results": {"warnings": ["In the slab of AgScSe₂, the elements' potentials have shifted from the bulk's by amounts that differ by 0.42 eV, and their mean places its edges.", "AgScSe₂'s bare levels, and so the dipole, are those of its partly filled plane, and may be far from a real surface's. So may the line-up, where the crystals hardly bond.", "The joined cell has next to no gap in r²SCAN, so the offsets depend on how the states there are filled.", "The joined cell has rearranged, moving an atom of Ag in AgScSe₂ by 1.9 Å, and another search could end elsewhere.", "The crystals have begun to react or mix, and the values include that. These atoms have lost at least half of their shortest bonds to their own crystal, and are bonded to the other: 1 Ag of AgScSe₂ (from Se to Cd) and 2 Ag of AgScSe₂ (from Se to As).", "The comparison with measurements had no search of the whole zone, and took every spin–orbit shift from r²SCAN, so it doesn't test how the edges of Cd₂GeAs₄ are found here."]}, "run_times": ["structure search with the learned potential PET-MAD and D3 (232 atoms): 504 s on 16 vCPUs (AMD EPYC).", "r²SCAN+rVV10 potentials and edges of a bulk crystal in our DFT code, 2 runs (4 to 28 atoms): 3 to 20 s each on 16 vCPUs (AMD EPYC).", "HSE06 band edges of a bulk crystal in our DFT code (28 atoms): 53 s on 60 vCPUs (AMD EPYC).", "HSE06 band edges of a bulk crystal in our DFT code (4 atoms): 14 s on 16 vCPUs (AMD EPYC).", "r²SCAN+rVV10 relaxation of a slab in our DFT code, 3 runs (112 to 232 atoms): 247 to 1,370 s each on 16 vCPUs (Intel Xeon).", "r²SCAN+rVV10 single point of a slab in our DFT code (232 atoms): 655 s on 60 vCPUs (Intel Xeon).", "r²SCAN+rVV10 single point of a slab in our DFT code, 2 runs (112 to 120 atoms): 219 s each on 16 vCPUs (Intel Xeon).", "HSE06 band edges of Cd₂GeAs₄, at listed points and over the zone, in our DFT code (28 atoms): 30 s on 16 vCPUs (AMD EPYC).", "HSE06 band edges of AgScSe₂, at listed points and over the zone, in our DFT code (4 atoms): 13 s on 16 vCPUs (Intel Xeon)."]}